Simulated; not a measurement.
{"material": "F-43m ZnS(110) on Pnma YF₃(010)", "family": "junctions of semiconductors and insulators", "design": {"substrate": "YF3", "film": "ZnS", "fit": 1}, "method": "One abrupt interface between two stoichiometric slabs in vacuum, at 0 K, with the film strained to the substrate. Indices are on the axes of each space group's standard setting. Each crystal was relaxed beforehand in r²SCAN+rVV10 in VASP. The learned potential PET-MAD ranked its faces and endings, and with D3 chose the arrangement, and but for magnetic metals and some other magnets set the film's thinning and inner displacements and each slab's far face, which DFT holds as they are. r²SCAN+rVV10 in our DFT code (PAW, 480 eV, dipole correction) relaxed up to 6 Å on each side of the interface, and the same atoms of each slab alone, for up to three pairs of endings. The values are those of the pair with the highest work of separation less the cost of its two cuts, which is the potential's less what the bare slabs gain in DFT. Band edges are those of the unstrained bulk crystals in HSE06, plus any spin–orbit shift from r²SCAN in VASP, lined up by the atoms' potentials in each slab's middle, and followed to the interface along any field there.", "check_against_measurements": {"summary": "The valence offsets were compared with published measurements on 103 pairs, whatever face was measured, and the conduction offsets on 40, many of them derived from measured gaps. They were 0.91 and 0.93 eV off (root mean square). Half of the valence offsets were within 0.38 eV, but 19 missed by over 1 eV, and the worst by 3.9 eV. Sorted afterwards, those with a face that is said to be made neutral by a partly filled plane, or with a warning of a field, did no better than predicting no change, and those with a gap of over 6 eV were about 1.2 eV off. The work and the dipole are unchecked. About a fifth of the library was added after this comparison: most of its magnets, ordered alloys and semimetals, every crystal of over 24 atoms, and those with Pr, Nd or a noble gas.", "properties": {"valence offset": {"bar": "missed, with a mean error in a change of 0.92 eV, against a bar of 0.35 and 1.76 for predicting no change", "least_change_taken_as_resolved": "0.95 eV"}, "conduction offset": {"bar": "missed, with a mean error in a change of 0.70 eV, against a bar of 0.35 and 1.42 for predicting no change", "least_change_taken_as_resolved": "0.95 eV"}}}, "known_limit": "Our DFT code often warns that a k-mesh, which is shifted off Γ, lacks the crystal's symmetry. For 107 bulk crystals with that warning, the HSE06 gaps were within 0.1 eV of VASP's. Its effect on the slabs is untested.", "warnings": ["Nothing tests how far the two crystals would react in time, or whether this interface could be grown. Other faces, endings or oxygen contents can give very different values."], "substrate": {"formula": "YF3", "space_group": "Pnma", "lattice_lengths_A": [6.37, 6.835, 4.34], "face": "(010)", "cells_in_the_ending": 1, "outer_planes_before_relaxing": "F₂, Y₂F₂ at 1.3 Å, F₂ at 2.6 Å", "on_the_relaxed_bare_face": "each element's outermost atom lies at a depth of 0.0 Å for F and 1.3 Å for Y", "hse06_gap_eV": 10.31, "r2scan_rvv10_gap_without_spin_orbit_coupling_eV": 8.72, "spin_orbit_coupling_included": true, "bare_ionisation_energy_eV": 10.79, "bare_electron_affinity_eV": 0.48}, "film": {"formula": "ZnS", "space_group": "F-43m", "lattice_lengths_A": [5.37, 5.37, 5.37], "face": "(110)", "cells_in_the_ending": 1, "outer_planes_before_relaxing": "ZnS, ZnS at 1.9 Å", "on_the_relaxed_bare_face": "each element's outermost atom lies at a depth of 0.0 Å for S and 0.6 Å for Zn", "note": "The lattice lengths are the unstrained crystal's, and the bare levels the strained film's.", "hse06_gap_eV": 3.4, "r2scan_rvv10_gap_without_spin_orbit_coupling_eV": 2.7, "spin_orbit_coupling_included": true, "bare_ionisation_energy_eV": 6.77, "bare_electron_affinity_eV": 3.36}, "fit": "4 cells of ZnS(110) on 3 of YF₃(010), with [1-10] along [101], in 82.9 Å² and 224 atoms; the film is strained by +2.7% and −1.0% in the plane and −0.4% along its normal", "values": {"valence_offset_eV": 4.06, "conduction_offset_eV": -2.85, "work_of_separation_J_per_m2": 0.31, "shortest_distance_across_A": 2.09, "interface_dipole_eV": 0.04, "alignment": "straddling (type I), with the lower conduction edge in ZnS and the higher valence edge in ZnS"}, "standard_errors": {}, "definitions": {"valence_offset_eV": "The film's valence edge less the substrate's.", "conduction_offset_eV": "The film's conduction edge less the substrate's.", "work_of_separation_J_per_m2": "The energy to part the interface into two relaxed slabs, with the film still strained.", "shortest_distance_across_A": "The shortest distance between an atom of the substrate and one of the film.", "interface_dipole_eV": "How far joining raises the film's levels against the substrate's, from where a common vacuum level puts them."}, "search": ["the learned potential PET-MAD, with D3's dispersion, relaxed 32 placings, and has a work of separation of 0.33 J/m² for this one", "YF₃ ends, before relaxing and in one cell of its face, in F₂, Y₂F₂ at 1.3 Å, F₂ at 2.6 Å", "ZnS ends, before relaxing and in one cell of its face, in ZnS, ZnS at 1.9 Å"], "other_endings": [], "bonding": "shortest distance across 2.09 Å (Zn–F, the film's atom first); contacts within 1.17 times their covalent radii and 0.7 Å of both atoms' shortest: Zn–F 1.2 per nm² at 2.09 Å, S–Y 4.8 per nm² at 2.96–3.14 Å", "structure": {"cell_A": [[4.34, 6.37, 0.0], [-8.679, 6.37, 0.0], [0.0, 0.0, 51.84]], "symbols": "F F Y Y F F F F F F Y Y F F F F F F Y Y F F F F F F Y Y F F F F F F Y Y F F F F F F Y Y F F F F F F Y Y F F F F F F Y Y F F F F F F Y Y F F F F F F Y Y F F F F F F Y Y F F F F F F Y Y F F F F F F Y Y F F F F F F Y Y F F F F F F Y Y F F F F F F Y Y F F F F F F Y Y F F F F F F Y Y F F F F Zn S Zn S Zn S Zn S Zn S Zn S Zn S Zn S Zn S Zn S Zn S Zn S Zn S Zn S Zn S Zn S Zn S Zn S Zn S Zn S Zn S Zn S Zn S Zn S Zn S Zn S Zn S Zn S Zn S Zn S Zn S Zn S Zn S Zn S Zn S Zn S Zn S Zn S Zn S Zn S", "substrate_atoms": 144, "positions_from_the_learned_potential_A": [[-1.57, 10.56, 6.64], [-0.6, 7.38, 6.64], [-4.68, 5.56, 7.91], [-1.83, 8.74, 7.91], [-3.89, 9.69, 7.86], [-2.61, 6.5, 7.86], [-0.55, 7.42, 9.22], [-1.62, 10.61, 9.22], [-3.82, 11.7, 10.06], [-2.69, 8.51, 10.06], [-4.07, 7.21, 11.35], [-2.45, 10.39, 11.35], [-0.37, 9.42, 11.36], [-6.14, 6.23, 11.36], [-2.68, 8.5, 12.64], [-3.83, 11.68, 12.64], [-1.66, 10.61, 13.5], [-0.51, 7.43, 13.5], [-4.61, 5.54, 14.78], [-1.9, 8.72, 14.78], [-3.97, 9.69, 14.78], [-2.54, 6.5, 14.78], [-0.51, 7.43, 16.06], [-1.66, 10.61, 16.06], [-3.83, 11.68, 16.92], [-2.68, 8.5, 16.92], [-4.07, 7.2, 18.19], [-2.44, 10.39, 18.19], [-0.37, 9.42, 18.19], [-6.14, 6.24, 18.19], [-2.68, 8.5, 19.47], [-3.83, 11.68, 19.47], [-1.66, 10.61, 20.33], [-0.51, 7.43, 20.33], [-4.61, 5.53, 21.59], [-1.91, 8.68, 21.58], [-3.97, 9.71, 21.64], [-2.51, 6.46, 21.6], [-0.5, 7.37, 22.94], [-1.63, 10.53, 22.86], [-3.85, 11.7, 23.71], [-2.63, 8.39, 23.75], [-4.25, 7.32, 24.98], [-2.45, 10.32, 24.9], [-0.41, 9.39, 25.21], [-6.19, 6.2, 24.66], [-3.02, 8.64, 26.3], [-3.38, 11.64, 26.34], [2.77, 4.19, 6.64], [-4.94, 7.38, 6.64], [-4.68, 11.93, 7.91], [-6.17, 8.74, 7.91], [0.45, 3.32, 7.86], [-6.95, 6.5, 7.86], [-4.89, 7.42, 9.22], [2.72, 4.24, 9.22], [0.52, 5.33, 10.06], [-7.03, 8.51, 10.06], [0.27, 0.84, 11.35], [1.89, 4.02, 11.35], [-4.71, 9.42, 11.36], [2.54, 6.23, 11.36], [-7.02, 8.5, 12.64], [0.51, 5.31, 12.64], [2.68, 4.24, 13.5], [-4.85, 7.43, 13.5], [-4.61, 11.91, 14.78], [-6.24, 8.72, 14.78], [0.37, 3.32, 14.78], [-6.88, 6.5, 14.78], [-4.85, 7.43, 16.06], [2.68, 4.24, 16.06], [0.51, 5.31, 16.92], [-7.02, 8.5, 16.92], [0.27, 0.83, 18.19], [1.9, 4.02, 18.19], [-4.71, 9.42, 18.19], [2.54, 6.24, 18.19], [-7.02, 8.5, 19.47], [0.51, 5.31, 19.47], [2.68, 4.24, 20.33], [-4.85, 7.43, 20.33], [-4.63, 11.92, 21.61], [-6.25, 8.74, 21.6], [0.35, 3.31, 21.61], [-6.88, 6.51, 21.63], [-4.82, 7.47, 22.82], [2.61, 4.29, 22.86], [0.57, 5.33, 23.89], [-7.04, 8.57, 23.75], [0.43, 0.8, 25.06], [1.96, 4.03, 25.12], [-4.65, 9.64, 24.75], [2.76, 6.14, 25.24], [-6.17, 8.26, 26.08], [0.53, 5.31, 26.48], [-1.57, 4.19, 6.64], [-0.6, 1.01, 6.64], [-0.34, 5.56, 7.91], [-1.83, 2.38, 7.91], [-3.89, 3.32, 7.86], [1.73, 6.5, 7.86], [-0.55, 1.05, 9.22], [-1.62, 4.24, 9.22], [-3.82, 5.33, 10.06], [-2.69, 2.14, 10.06], [0.27, 7.21, 11.35], [-2.45, 4.02, 11.35], [-0.37, 3.05, 11.36], [-1.8, 6.23, 11.36], [-2.68, 2.13, 12.64], [-3.83, 5.31, 12.64], [-1.66, 4.24, 13.5], [-0.51, 1.06, 13.5], [-0.27, 5.54, 14.78], [-1.9, 2.35, 14.78], [-3.97, 3.32, 14.78], [1.8, 6.5, 14.78], [-0.51, 1.06, 16.06], [-1.66, 4.24, 16.06], [-3.83, 5.31, 16.92], [-2.68, 2.13, 16.92], [0.27, 7.2, 18.19], [-2.44, 4.02, 18.19], [-0.37, 3.05, 18.19], [-1.8, 6.24, 18.19], [-2.68, 2.13, 19.47], [-3.83, 5.31, 19.47], [-1.66, 4.24, 20.33], [-0.51, 1.06, 20.33], [-0.26, 5.51, 21.64], [-1.91, 2.36, 21.66], [-3.95, 3.31, 21.62], [1.79, 6.53, 21.64], [-0.53, 1.08, 22.97], [-1.59, 4.2, 23.02], [-3.79, 5.32, 23.71], [-2.75, 2.15, 23.86], [0.21, 7.16, 25.14], [-2.64, 4.05, 25.17], [-0.18, 2.97, 25.38], [-1.8, 6.14, 25.22], [-2.61, 1.95, 26.34], [-4.23, 5.51, 26.14], [-4.52, 5.35, 44.65], [-2.12, 10.71, 45.2], [-0.96, 5.11, 43.28], [-3.14, 4.28, 43.19], [-4.22, 5.12, 41.29], [-4.24, 7.47, 41.33], [-3.13, 11.48, 39.42], [-3.14, 4.28, 39.42], [-4.22, 5.11, 37.53], [-2.05, 10.65, 37.53], [-0.96, 5.11, 35.64], [-3.14, 4.28, 35.64], [-4.22, 5.11, 33.75], [-4.22, 7.47, 33.74], [-1.04, 5.16, 31.91], [-3.2, 4.31, 31.81], [-4.13, 5.13, 29.77], [-4.26, 7.48, 29.82], [-0.71, 5.35, 28.34], [-2.72, 4.29, 28.12], [-0.18, 2.17, 44.65], [2.22, 7.53, 45.2], [-5.3, 8.29, 43.28], [-7.48, 7.46, 43.19], [0.12, 1.93, 41.29], [0.1, 4.29, 41.33], [1.21, 8.3, 39.42], [-7.48, 7.47, 39.42], [0.12, 1.93, 37.53], [2.29, 7.47, 37.53], [-5.3, 8.3, 35.64], [-7.48, 7.47, 35.64], [0.12, 1.93, 33.75], [0.12, 4.28, 33.74], [-5.24, 8.27, 31.81], [-7.42, 7.45, 31.89], [0.03, 1.96, 30.14], [0.16, 4.28, 30.15], [-5.83, 8.4, 28.38], [-7.9, 7.5, 28.17], [-2.35, 8.54, 44.65], [-4.29, 7.53, 45.2], [1.21, 8.29, 43.28], [-0.97, 7.46, 43.19], [-2.05, 8.3, 41.29], [-2.07, 10.66, 41.33], [-5.3, 8.3, 39.42], [-0.97, 7.47, 39.42], [-2.05, 8.3, 37.53], [-4.22, 7.47, 37.53], [1.21, 8.3, 35.64], [-0.97, 7.47, 35.64], [-2.05, 8.3, 33.75], [-2.05, 10.65, 33.74], [1.11, 8.33, 31.92], [-1.06, 7.51, 31.8], [-2.07, 8.33, 29.78], [-2.02, 10.68, 29.83], [1.27, 8.44, 28.4], [-0.8, 7.57, 28.01], [1.99, 5.35, 44.65], [0.05, 4.34, 45.2], [-3.13, 11.48, 43.28], [-5.31, 10.65, 43.19], [2.29, 5.12, 41.29], [2.27, 7.47, 41.33], [-0.96, 5.11, 39.42], [-5.31, 10.65, 39.42], [2.29, 5.11, 37.53], [0.12, 4.28, 37.53], [-3.13, 11.48, 35.64], [-5.31, 10.65, 35.64], [2.29, 5.11, 33.75], [2.29, 7.47, 33.74], [-3.05, 11.47, 31.82], [-5.22, 10.62, 31.89], [2.3, 5.07, 30.06], [2.27, 7.41, 30.15], [-3.59, 11.6, 28.42], [-5.61, 10.62, 28.06]], "relaxed_positions_A": [[-1.57, 10.56, 6.64], [-0.6, 7.38, 6.64], [-4.68, 5.56, 7.91], [-1.83, 8.74, 7.91], [-3.89, 9.69, 7.86], [-2.61, 6.5, 7.86], [-0.55, 7.42, 9.22], [-1.62, 10.61, 9.22], [-3.82, 11.7, 10.06], [-2.69, 8.51, 10.06], [-4.07, 7.21, 11.35], [-2.45, 10.39, 11.35], [-0.37, 9.42, 11.36], [-6.14, 6.23, 11.36], [-2.68, 8.5, 12.64], [-3.83, 11.68, 12.64], [-1.66, 10.61, 13.5], [-0.51, 7.43, 13.5], [-4.61, 5.54, 14.78], [-1.9, 8.72, 14.78], [-3.97, 9.69, 14.78], [-2.54, 6.5, 14.78], [-0.51, 7.43, 16.06], [-1.66, 10.61, 16.06], [-3.83, 11.68, 16.92], [-2.68, 8.5, 16.92], [-4.07, 7.2, 18.19], [-2.44, 10.39, 18.19], [-0.37, 9.42, 18.19], [-6.14, 6.24, 18.19], [-2.68, 8.5, 19.47], [-3.83, 11.68, 19.47], [-1.66, 10.61, 20.33], [-0.51, 7.43, 20.33], [-4.62, 5.54, 21.59], [-1.9, 8.68, 21.58], [-3.96, 9.71, 21.62], [-2.52, 6.47, 21.59], [-0.5, 7.38, 22.93], [-1.63, 10.54, 22.85], [-3.85, 11.71, 23.69], [-2.64, 8.38, 23.72], [-4.24, 7.31, 24.97], [-2.46, 10.31, 24.89], [-0.42, 9.37, 25.17], [-6.18, 6.19, 24.65], [-3.03, 8.63, 26.27], [-3.39, 11.64, 26.32], [2.77, 4.19, 6.64], [-4.94, 7.38, 6.64], [-4.68, 11.93, 7.91], [-6.17, 8.74, 7.91], [0.45, 3.32, 7.86], [-6.95, 6.5, 7.86], [-4.89, 7.42, 9.22], [2.72, 4.24, 9.22], [0.52, 5.33, 10.06], [-7.03, 8.51, 10.06], [0.27, 0.84, 11.35], [1.89, 4.02, 11.35], [-4.71, 9.42, 11.36], [2.54, 6.23, 11.36], [-7.02, 8.5, 12.64], [0.51, 5.31, 12.64], [2.68, 4.24, 13.5], [-4.85, 7.43, 13.5], [-4.61, 11.91, 14.78], [-6.24, 8.72, 14.78], [0.37, 3.32, 14.78], [-6.88, 6.5, 14.78], [-4.85, 7.43, 16.06], [2.68, 4.24, 16.06], [0.51, 5.31, 16.92], [-7.02, 8.5, 16.92], [0.27, 0.83, 18.19], [1.9, 4.02, 18.19], [-4.71, 9.42, 18.19], [2.54, 6.24, 18.19], [-7.02, 8.5, 19.47], [0.51, 5.31, 19.47], [2.68, 4.24, 20.33], [-4.85, 7.43, 20.33], [-4.63, 11.93, 21.61], [-6.24, 8.75, 21.6], [0.35, 3.32, 21.59], [-6.88, 6.52, 21.62], [-4.83, 7.48, 22.82], [2.61, 4.3, 22.85], [0.57, 5.32, 23.86], [-7.04, 8.56, 23.73], [0.44, 0.8, 25.05], [1.96, 4.02, 25.11], [-4.65, 9.64, 24.72], [2.74, 6.14, 25.2], [-6.16, 8.26, 26.05], [0.53, 5.3, 26.45], [-1.57, 4.19, 6.64], [-0.6, 1.01, 6.64], [-0.34, 5.56, 7.91], [-1.83, 2.38, 7.91], [-3.89, 3.32, 7.86], [1.73, 6.5, 7.86], [-0.55, 1.05, 9.22], [-1.62, 4.24, 9.22], [-3.82, 5.33, 10.06], [-2.69, 2.14, 10.06], [0.27, 7.21, 11.35], [-2.45, 4.02, 11.35], [-0.37, 3.05, 11.36], [-1.8, 6.23, 11.36], [-2.68, 2.13, 12.64], [-3.83, 5.31, 12.64], [-1.66, 4.24, 13.5], [-0.51, 1.06, 13.5], [-0.27, 5.54, 14.78], [-1.9, 2.35, 14.78], [-3.97, 3.32, 14.78], [1.8, 6.5, 14.78], [-0.51, 1.06, 16.06], [-1.66, 4.24, 16.06], [-3.83, 5.31, 16.92], [-2.68, 2.13, 16.92], [0.27, 7.2, 18.19], [-2.44, 4.02, 18.19], [-0.37, 3.05, 18.19], [-1.8, 6.24, 18.19], [-2.68, 2.13, 19.47], [-3.83, 5.31, 19.47], [-1.66, 4.24, 20.33], [-0.51, 1.06, 20.33], [-0.26, 5.52, 21.65], [-1.9, 2.36, 21.66], [-3.95, 3.31, 21.61], [1.78, 6.53, 21.62], [-0.54, 1.08, 22.95], [-1.59, 4.2, 23.01], [-3.78, 5.33, 23.67], [-2.74, 2.15, 23.83], [0.23, 7.15, 25.12], [-2.64, 4.05, 25.15], [-0.17, 2.96, 25.36], [-1.79, 6.13, 25.2], [-2.61, 1.96, 26.31], [-4.22, 5.47, 26.08], [-4.52, 5.36, 44.65], [-2.12, 10.71, 45.2], [-0.97, 5.11, 43.27], [-3.14, 4.28, 43.19], [-4.23, 5.12, 41.28], [-4.24, 7.48, 41.33], [-3.13, 11.48, 39.42], [-3.14, 4.28, 39.42], [-4.22, 5.11, 37.53], [-2.05, 10.65, 37.53], [-0.96, 5.11, 35.63], [-3.14, 4.28, 35.63], [-4.22, 5.11, 33.74], [-4.22, 7.47, 33.74], [-1.04, 5.17, 31.91], [-3.2, 4.31, 31.81], [-4.14, 5.13, 29.77], [-4.26, 7.48, 29.81], [-0.71, 5.35, 28.32], [-2.74, 4.3, 28.1], [-0.18, 2.17, 44.65], [2.22, 7.53, 45.2], [-5.31, 8.29, 43.27], [-7.48, 7.47, 43.19], [0.11, 1.94, 41.28], [0.1, 4.29, 41.33], [1.21, 8.3, 39.42], [-7.48, 7.47, 39.42], [0.12, 1.93, 37.53], [2.29, 7.47, 37.53], [-5.3, 8.3, 35.63], [-7.48, 7.47, 35.63], [0.12, 1.93, 33.74], [0.12, 4.28, 33.74], [-5.24, 8.28, 31.82], [-7.42, 7.45, 31.89], [0.03, 1.97, 30.13], [0.16, 4.28, 30.14], [-5.82, 8.4, 28.37], [-7.89, 7.51, 28.14], [-2.35, 8.54, 44.65], [-4.29, 7.53, 45.2], [1.2, 8.29, 43.27], [-0.97, 7.47, 43.19], [-2.06, 8.31, 41.28], [-2.07, 10.66, 41.33], [-5.3, 8.3, 39.42], [-0.97, 7.47, 39.42], [-2.05, 8.3, 37.53], [-4.22, 7.47, 37.53], [1.21, 8.3, 35.63], [-0.97, 7.47, 35.63], [-2.05, 8.3, 33.74], [-2.05, 10.65, 33.74], [1.11, 8.33, 31.91], [-1.06, 7.51, 31.79], [-2.06, 8.33, 29.78], [-2.03, 10.68, 29.83], [1.27, 8.45, 28.39], [-0.8, 7.58, 27.99], [1.99, 5.36, 44.65], [0.05, 4.34, 45.2], [-3.14, 11.48, 43.27], [-5.31, 10.65, 43.19], [2.28, 5.12, 41.28], [2.27, 7.48, 41.33], [-0.96, 5.11, 39.42], [-5.31, 10.65, 39.42], [2.29, 5.11, 37.53], [0.12, 4.28, 37.53], [-3.13, 11.48, 35.63], [-5.31, 10.65, 35.63], [2.29, 5.11, 33.74], [2.29, 7.47, 33.74], [-3.06, 11.47, 31.82], [-5.23, 10.63, 31.88], [2.3, 5.08, 30.05], [2.27, 7.41, 30.14], [-3.58, 11.6, 28.41], [-5.6, 10.62, 28.03]], "largest_force_eV_per_A": 0.049}, "run_times": ["structure search with the learned potential PET-MAD and D3 (224 atoms): 551 s on 16 vCPUs (AMD EPYC).", "r²SCAN+rVV10 potentials and edges of a bulk crystal in our DFT code, 2 runs (2 to 16 atoms): 4 to 5 s each on 16 vCPUs (AMD EPYC).", "HSE06 band edges of a bulk crystal in our DFT code, 2 runs (2 to 16 atoms): 9 s each on 16 vCPUs (Intel Xeon).", "r²SCAN+rVV10 relaxation of a slab in our DFT code, 3 runs (80 to 224 atoms): 24 to 821 s each on 16 vCPUs (AMD EPYC, Intel Xeon).", "r²SCAN+rVV10 single point of a slab in our DFT code, 3 runs (80 to 224 atoms): 29 to 231 s each on 16 vCPUs (AMD EPYC)."]}